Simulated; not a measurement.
{"formula": "RaAg2GeSe4", "space_group": "I222", "property": "Bader charges", "method": {"name": "r²SCAN+rVV10, with Bader's analysis of the density", "program": "our DFT code", "known_error": "In our tests on over 100 crystals, our DFT code's and VASP's mean charges of an element differed by 0.01 e in the median, and by about 0.3 e at most, in perchlorates, where our DFT code's match a calculation with all the electrons."}, "notes": ["A Bader charge is not an oxidation state: in a salt it's usually smaller, and in an alloy it also counts how the atoms share the space.", "Our own script averages the atoms' charges, and gives any maximum of the density on a bond between two like atoms of a non-metal or metalloid to those atoms.", "The values leave out spin–orbit coupling.", "The remaining notes are on the crystal's structure and ground state.", "Nearly all the compounds of Ra from which the hull is built are copies of like elements' compounds, so a missing competing phase is likelier than usual.", "r²SCAN+rVV10 puts Cu's and Ag's filled d levels too high, so such a compound's gap is typically 0.6 to 1.1 eV too narrow, and can close."], "structure": {"cell": {"a": 7.008, "b": 7.414, "c": 8.42}, "sites": [["Ag", "4i", 0, 0, 0.3184], ["Ra", "2b", 0.5, 0, 0], ["Ge", "2d", 0, 0.5, 0], ["Se", "8k", 0.1928, 0.3117, 0.8401]], "relaxed_in": "r²SCAN+rVV10", "starting_structure": "a guess, made by putting other elements into another crystal's structure, with its cell estimated from like compounds, by learned potentials and a fit to DFT's volumes"}, "values": {"mean_charges_e": {"Ag": 0.28, "Ra": 1.52, "Ge": 1.05, "Se": -0.78}, "mean_basin_volumes_Å3": {"Ag": 22.9, "Ra": 30.8, "Ge": 15.1, "Se": 31.7}}, "ground_state": {"method": "r²SCAN+rVV10", "program": "our DFT code", "energy_above_hull_meV_per_atom": 0, "magnetic_order": "none"}, "run_times": {"this_property": ["Our DFT code, r²SCAN+rVV10 single point with Bader charges (8 atoms, 192 k-points): 84 s on 4 vCPUs (Intel Xeon)."]}}